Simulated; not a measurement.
{"series": "Competing phases: a (001) superlattice of perovskite SrTiO₃ and LaAlO₃, stress-free", "what_changes": "the number of planes of each", "about": "These values are gathered from the members' own records, and the series may have further members that aren't given here. A pair of members is compared in the methods that have both. The methods disagree on it if two put it in opposite orders, each by more than any stated margin, and it's otherwise too close to tell if one is within that margin. Signs are counted likewise. A percentage is null where the mean size is within the margin. Agreement between methods doesn't show that they're right.", "quantities": [{"quantity": "its energy over the compounds into which it could split, in meV per formula unit", "methods_and_checks": ["DFT in VASP at 0 K, in small ordered cells, from structures that the learned potential PET-MAD proposed. Each functional has its own relaxations, but for HSE06, which is on the r²SCAN+rVV10 structures. For such cells it has no check against measurements."], "members": [{"member": "3 and 1", "r²SCAN+rVV10": 27.9, "PBEsol": 20.2, "LDA": 19.4, "HSE06": 30.0}, {"member": "1 and 1", "r²SCAN+rVV10": 40.5, "PBEsol": 26.4, "LDA": 21.5, "HSE06": 36.0}, {"member": "2 and 2", "r²SCAN+rVV10": 43.3, "PBEsol": 35.7, "LDA": 34.6, "HSE06": 45.4}], "agreement": {"margin": 1.5, "all methods": {"on_each_member's_sign": {"agree": 3, "disagree": 0}, "on_each_pair's_order": {"agree": 3, "disagree": 0}}, "PBEsol against r²SCAN+rVV10": {"on_each_member's_sign": {"agree": 3, "disagree": 0}, "on_each_pair's_order": {"agree": 3, "disagree": 0}, "mean_difference": -9.8, "mean_absolute_difference_as_percent_of_the_mean_size": 26.3, "mean_absolute_difference_in_changes_between_members_as_percent_of_their_mean_size": 42.2}, "LDA against r²SCAN+rVV10": {"on_each_member's_sign": {"agree": 3, "disagree": 0}, "on_each_pair's_order": {"agree": 3, "disagree": 0}, "mean_difference": -12.1, "mean_absolute_difference_as_percent_of_the_mean_size": 32.4, "mean_absolute_difference_in_changes_between_members_as_percent_of_their_mean_size": 68.2}, "HSE06 against r²SCAN+rVV10": {"on_each_member's_sign": {"agree": 3, "disagree": 0}, "on_each_pair's_order": {"agree": 3, "disagree": 0}, "mean_difference": -0.1, "mean_absolute_difference_as_percent_of_the_mean_size": 7.8, "mean_absolute_difference_in_changes_between_members_as_percent_of_their_mean_size": 42.9}}}]}